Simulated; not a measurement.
{"material": "Pnma AgTe(100) on P4₂/mnm MgF₂(100)", "family": "junctions of semiconductors and insulators", "design": {"substrate": "MgF2", "film": "AgTe", "fit": 1}, "method": "Our DFT code. r²SCAN+rVV10 with PAW at 480 eV and a dipole correction, on two stoichiometric slabs that meet at one interface, in vacuum. A metal's slab is about 12 Å thick, and another's about 18 to 22 Å, or less in the densest crystals. The learned potential PET-MAD, with D3, thins the strained film, relaxes each slab's far face, and searches the placings of a few stored endings. It moves a magnetic metal, and some other magnets, only as a whole, and those thin as a usual metal does. For up to three pairs of endings, DFT then relaxes up to 6 Å on each side of the interface, with the rest of the film rigid, and the same atoms of each slab alone. The values are those of the pair with the highest work of separation less the cost of its two cuts, which is the potential's less what the bare slabs gain in DFT. Band edges are the unstrained bulk crystals' in HSE06, plus spin–orbit shifts from r²SCAN in VASP where an element is as heavy as Cu (in a magnet, only with Se, Br, Te or I). They are lined up by the atoms' potentials in each slab's middle, and followed to the interface along any field there. Where a metal's carriers enter r²SCAN's own bands, they are read just behind the relaxed atoms. The crystals were relaxed once beforehand in VASP's r²SCAN+rVV10, and PET-MAD ranked their faces.", "check_against_measurements": {"summary": "The valence offsets were compared with published measurements on 103 pairs, whatever face was measured, and the conduction offsets on 40, many of them derived from measured gaps. They were 0.91 and 0.93 eV off (root mean square). Half of the valence offsets were within 0.38 eV, but 19 missed by over 1 eV, and the worst by 3.9 eV. Sorted afterwards, those with a face that is said to be made neutral by a partly filled plane, or with a warning of a field, did no better than predicting no change, and those with a gap of over 6 eV were about 1.2 eV off. The work and the dipole are unchecked. About a fifth of the library was added after this comparison: most of its magnets, ordered alloys and semimetals, every crystal of over 24 atoms, and those with Pr, Nd or a noble gas.", "properties": {"valence offset": {"bar": "missed, with a mean error in a change of 0.92 eV, against a bar of 0.35 and 1.76 for predicting no change", "least_change_taken_as_resolved": "0.95 eV"}, "conduction offset": {"bar": "missed, with a mean error in a change of 0.70 eV, against a bar of 0.35 and 1.42 for predicting no change", "least_change_taken_as_resolved": "0.95 eV"}}}, "no_result": "The band edges of bulk AgTe couldn't be calculated, so no DFT was run on the interface. The electrons did not reach self-consistency.", "run_times": ["structure search with the learned potential PET-MAD and D3 (120 atoms): 216 s on 16 vCPUs (AMD EPYC).", "r²SCAN+rVV10 potentials and edges of a bulk crystal in our DFT code, 2 runs (6 to 32 atoms): 3 to 20 s each on 16 vCPUs (AMD EPYC).", "HSE06 band edges of a bulk crystal in our DFT code (6 atoms): 5 s on 16 vCPUs (Intel Xeon).", "HSE06 band edges of a bulk crystal in our DFT code (32 atoms): 47 s on 60 vCPUs (Intel Xeon).", "a step, with no result: 2,082 s on 16 vCPUs (Intel Xeon)."]}